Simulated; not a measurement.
{"title": "Ordered monolayers of R–PO(OH)₂ (R = phenyl) on bare rutile GeO₂(110)", "method": "Plane-wave PAW DFT in VASP 6.6.1, at 0 K with no vibrations. rev-vdW-DF2 relaxed the structures, and r²SCAN+rVV10, optB88-vdW and BEEF-vdW are single points on those. The three vdW-DFs use VASP's recommended PAW datasets at 500 eV, and r²SCAN+rVV10 harder ones at 600 eV. The single points have real-space projectors, a dipole correction and on a metal a finer mesh of k-points than the relaxations. Smearing is Gaussian, of 0.15 eV on a metal and otherwise 0.03, and energies are extrapolated to none. At each density, rigid molecules with extended chains were packed from random starts, the learned potential PET-MAD-S with D3 relaxed and varied the best of those, and DFT relaxed the lowest few. The free molecule is the lowest of up to four conformers, with its chain extended. A second search on the potential began from the lowest arrangements of the heads and their protons that it had found with ethyl tails.", "known_errors": "This kind of calculation missed our marks against measured monolayers, each of which was compared at its measured density, or else at the one with the lowest energy per molecule. For 33 layers the change of work function was off by 0.5 to 0.6 eV (69 to 87%, by the functional), mostly too negative, which is about as poor as guessing one value. Only 8 of those were measured from a clean face, and there rev-vdW-DF2 was off by 0.4 eV (56%). The tilts of 22 were off by 23° (109%), mostly too large. The thicknesses of 13 were off by 18%, and the densities of 18 by 19%, both mostly too small. The energies are unchecked. A second, harder search of 55 random layers found a packing over 0.1 eV lower for 3 of them, by up to 0.3 eV (16%). It moved their changes of work function, which depend strongly on the packing, by about 0.14 eV (12%) on average, and by up to 1.6 eV. Finer k-points moved 16 layers' energies by at most 0.02 eV (0.3% on average). The layer is a perfect crystal with at most three molecules in its cell, on a flat face. So small a cell can space the heads unevenly, which overstates a layer's crowding. A real layer has disordered chains, domains and pinholes, and may rebuild the face, as thiolates do on Cu, Ag and Au by binding adatoms. The search started from the stated form of the head, with acidic protons free to move, so another form may be lower. No barrier to forming the layer, or to its falling apart, was calculated. The energies leave out the entropy that a gas loses on binding, and any solvent, so they don't by themselves say which density forms. ", "face": {"name": "bare rutile GeO₂(110)", "made": "The slab was cut from the bulk crystal, with 4 trilayers, of which the lowest 2 are held. Its back is bare and relaxed. It keeps the lattice constants of r²SCAN+rVV10, and was relaxed again in each layer's own cell.", "caveat": "Binding on this face changes with the number of layers. On the bare slab, split water is bound about 0.1 eV (7%) more weakly than with five or six."}, "molecule": {"formula": "C₆H₇O₃P", "smiles": "OP(=O)(O)c1ccccc1", "R": "phenyl"}, "equation": "R–PO(OH)₂ → RPO₃H* + H*", "notation": "* marks what is on the face, and a negative energy is downhill from the clean face and the gas. The H* is on one of the face's anions. A tilt is from the face's normal, and the thickness runs from the clean face's highest atom to each molecule's highest, both other than H, and is averaged over the cell's molecules. The change of work function is that of the vacuum level over the face, against that under the slab. It leaves out band bending.", "layers": [{"molecules_per_nm²": 4.2, "area_per_molecule_Å²": 23.8, "molecules_in_the_cell": 3, "k_points": "2×2", "energy_of_the_equation_per_molecule_eV": {"rev-vdW-DF2": -2.63, "r²SCAN+rVV10": -3.0, "optB88-vdW": -2.88, "BEEF-vdW": -1.84}, "energy_per_area_in_rev-vdW-DF2_eV_per_nm²": -11.1, "change_of_work_function_eV": {"rev-vdW-DF2": -3.04, "r²SCAN+rVV10": -3.11, "optB88-vdW": -3.04, "BEEF-vdW": -3.01}, "tilt_of_each_tail_degrees": [28, 9, 26], "thickness_Å": 6.2, "each_molecule's_bonds_to_the_face_Å": ["O–Ge 1.94, O–Ge 2.00", "none", "O–Ge 1.94, O–Ge 2.02"], "packings_relaxed_with_the_potential": 477, "DFT's_other_packings_above_it_eV_per_molecule": [0.07, 0.11], "notes_on_the_results": {"doubts": ["Not every molecule has a bond to the face, going by distances.", "Protons moved as it relaxed. In each cell the molecules have given 2 to the face, where by the equation they give 3. The values are of the relaxed structure."]}}, {"molecules_per_nm²": 3.74, "area_per_molecule_Å²": 26.8, "molecules_in_the_cell": 2, "k_points": "2×3", "energy_of_the_equation_per_molecule_eV": {"rev-vdW-DF2": -2.82, "r²SCAN+rVV10": -3.27, "optB88-vdW": -3.09, "BEEF-vdW": -2.05}, "energy_per_area_in_rev-vdW-DF2_eV_per_nm²": -10.5, "change_of_work_function_eV": {"rev-vdW-DF2": -2.68, "r²SCAN+rVV10": -2.74, "optB88-vdW": -2.68, "BEEF-vdW": -2.62}, "tilt_of_each_tail_degrees": [29, 38], "thickness_Å": 5.5, "each_molecule's_bonds_to_the_face_Å": ["O–Ge 1.94, O–Ge 1.98", "O–Ge 1.94"], "packings_relaxed_with_the_potential": 476, "DFT's_other_packings_above_it_eV_per_molecule": [0.02, 0.02, 0.06], "doubts": ["Some of these results are doubtful; see the notes after them."], "notes_on_the_results": {"doubts": ["A proton has passed between the cell's heads, which hold 0 and 2 acidic H, so the equation gives only their average form."]}}, {"molecules_per_nm²": 2.8, "area_per_molecule_Å²": 35.7, "molecules_in_the_cell": 1, "k_points": "3×3", "energy_of_the_equation_per_molecule_eV": {"rev-vdW-DF2": -3.25, "r²SCAN+rVV10": -3.74, "optB88-vdW": -3.48, "BEEF-vdW": -2.51}, "energy_per_area_in_rev-vdW-DF2_eV_per_nm²": -9.1, "change_of_work_function_eV": {"rev-vdW-DF2": -2.57, "r²SCAN+rVV10": -2.64, "optB88-vdW": -2.57, "BEEF-vdW": -2.53}, "tilt_of_each_tail_degrees": [37], "thickness_Å": 5.1, "each_molecule's_bonds_to_the_face_Å": ["O–Ge 1.96, O–Ge 1.98"], "packings_relaxed_with_the_potential": 229, "DFT's_other_packings_above_it_eV_per_molecule": [0.05, 0.08]}], "between_the_densities": {"molecules_per_nm²_with_the_lowest_energy_per_molecule": {"rev-vdW-DF2": 2.8, "r²SCAN+rVV10": 2.8, "optB88-vdW": 2.8, "BEEF-vdW": 2.8}, "one_density_is_within_0.05_eV_of_the_lowest_in_every_method": true, "energy_of_each_added_molecule_eV": {"from 2.80 to 3.74 per nm²": {"rev-vdW-DF2": -1.6, "r²SCAN+rVV10": -1.9, "optB88-vdW": -1.9, "BEEF-vdW": -0.7}, "from 3.74 to 4.20 per nm²": {"rev-vdW-DF2": -1.1, "r²SCAN+rVV10": -0.8, "optB88-vdW": -1.3, "BEEF-vdW": -0.2}}, "note": "An added molecule's energy is a small difference between two layers, which magnifies their errors several times."}, "structure_of_one_layer": {"molecules_per_nm²": 3.74, "cell_Å": [[6.976, 5.041, 0.0], [-3.643, 5.041, 0.0], [0.0, 0.0, 42.0]], "atoms_Å": ["O 5.15 7.56 1.00 held", "Ge 6.97 5.04 2.46 held", "Ge -0.66 3.36 2.07 held", "O 0.48 1.78 2.16 held", "O -1.81 4.94 2.16 held", "O 5.15 7.56 3.44 held", "O 6.97 5.04 4.26 held", "Ge 5.15 7.56 5.28 held", "Ge 1.16 0.84 5.51 held", "O -1.38 4.35 5.39 held", "O 0.05 2.37 5.39 held", "O 6.97 5.04 6.68 held", "O 5.15 7.56 7.30", "Ge 6.98 5.05 8.62", "Ge -0.66 3.36 8.52", "O 0.45 1.82 8.56", "O -1.78 4.90 8.56", "O 5.16 7.57 9.77", "O 7.01 5.06 10.53", "Ge 5.15 7.55 11.68", "Ge 1.20 0.85 11.81", "O -1.37 4.32 11.76", "O 0.04 2.37 11.78", "O 6.90 5.08 12.97", "O 0.50 4.20 1.00 held", "Ge 2.32 1.68 2.46 held", "Ge 1.67 5.04 2.07 held", "O 2.81 3.46 2.16 held", "O 0.52 6.62 2.16 held", "O 0.50 4.20 3.44 held", "O 2.32 1.68 4.26 held", "Ge 0.50 4.20 5.28 held", "Ge 3.49 2.52 5.51 held", "O 0.95 6.03 5.39 held", "O 2.38 4.05 5.39 held", "O 2.32 1.68 6.68 held", "O 0.50 4.20 7.31", "Ge 2.32 1.68 8.62", "Ge 1.66 5.04 8.53", "O 2.78 3.50 8.57", "O 0.55 6.58 8.57", "O 0.50 4.19 9.79", "O 2.32 1.67 10.51", "Ge 0.51 4.20 11.75", "Ge 3.47 2.48 11.76", "O 0.97 6.01 11.73", "O 2.38 4.05 11.75", "O 2.37 1.67 12.98", "O 2.83 5.88 1.00 held", "Ge 4.65 3.36 2.46 held", "Ge 3.99 6.72 2.07 held", "O 5.13 5.14 2.16 held", "O 2.85 8.31 2.16 held", "O 2.83 5.88 3.44 held", "O 4.65 3.36 4.26 held", "Ge 2.83 5.88 5.28 held", "Ge 5.81 4.20 5.51 held", "O 3.28 7.71 5.39 held", "O 4.70 5.73 5.39 held", "O 4.65 3.36 6.68 held", "O 2.83 5.88 7.30", "Ge 4.64 3.36 8.61", "Ge 3.99 6.72 8.52", "O 5.11 5.18 8.59", "O 2.87 8.27 8.59", "O 2.82 5.88 9.77", "O 4.62 3.34 10.51", "Ge 2.83 5.87 11.71", "Ge 5.80 4.22 11.66", "O 3.27 7.72 11.69", "O 4.70 5.74 11.62", "O 4.64 3.43 12.95", "O 6.49 3.22 14.68", "P 7.34 1.98 14.43", "O 6.59 0.87 13.65", "O 8.66 2.38 13.65", "C 7.89 1.35 16.01", "C 8.05 2.26 17.07", "C 8.58 1.82 18.29", "C 8.94 0.48 18.45", "C 8.77 -0.43 17.40", "C 8.25 0.01 16.18", "H 2.52 2.44 14.32", "H 7.77 3.31 16.94", "H 8.72 2.53 19.11", "H 9.35 0.13 19.40", "H 9.03 -1.48 17.52", "H 8.10 -0.69 15.37", "O 0.46 4.29 13.68", "P 0.89 3.56 14.95", "O 0.13 2.19 15.10", "O 2.40 3.16 15.05", "C 0.51 4.61 16.34", "C -0.74 5.26 16.34", "C -1.12 6.01 17.45", "C -0.26 6.13 18.54", "C 0.98 5.49 18.54", "C 1.37 4.72 17.44", "H 7.02 4.46 13.78", "H -1.40 5.19 15.47", "H -2.10 6.51 17.45", "H -0.56 6.73 19.41", "H 1.66 5.59 19.39", "H 2.33 4.21 17.43", "H 5.20 3.11 13.75", "H -0.71 2.16 14.51"]}, "run_times": ["rev-vdW-DF2 relaxation of a molecule in VASP, with the learned potential PET-MAD-S choosing the steps, 2 runs (17 atoms): 363 to 450 s each on 32 vCPUs (AMD EPYC, Intel Xeon).", "single points of a molecule in VASP, in rev-vdW-DF2, optB88-vdW, BEEF-vdW (17 atoms): 207 s on 32 vCPUs (Intel Xeon).", "single points of a molecule in VASP, in r²SCAN+rVV10 (17 atoms): 248 s on 32 vCPUs (AMD EPYC).", "search over packings with the learned potential PET-MAD-S and D3, 20 runs (98 to 147 atoms): 714 to 2,687 s each on 32 vCPUs (AMD EPYC, Intel Xeon).", "rev-vdW-DF2 relaxation in VASP, with the learned potential PET-MAD-S choosing the steps, 17 runs (65 to 147 atoms): 346 to 3,555 s each on 32 vCPUs (AMD EPYC, Intel Xeon).", "single points in VASP, in rev-vdW-DF2, optB88-vdW, BEEF-vdW, 5 runs (65 to 147 atoms): 831 to 2,975 s each on 32 vCPUs (AMD EPYC, Intel Xeon).", "single points in VASP, in r²SCAN+rVV10, 6 runs (48 to 147 atoms): 466 to 2,913 s each on 32 vCPUs (AMD EPYC, Intel Xeon).", "single points in VASP, in rev-vdW-DF2, with spin, 3 runs (65 to 147 atoms): 574 to 1,347 s each on 32 vCPUs (AMD EPYC, Intel Xeon).", "search over packings with the learned potential PET-MAD-S and D3, 10 runs (61 to 65 atoms): 257 to 482 s each on 16 vCPUs (AMD EPYC, Intel Xeon).", "rev-vdW-DF2 relaxation in VASP, with the learned potential PET-MAD-S choosing the steps, 3 runs (48 atoms): 533 to 937 s each on 16 vCPUs (AMD EPYC).", "single points in VASP, in rev-vdW-DF2, optB88-vdW, BEEF-vdW (48 atoms): 926 s on 16 vCPUs (AMD EPYC)."]}